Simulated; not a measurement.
{"title": "S dissolved in NiSi, between its sites and at its vacancies", "series": ["Light impurities in NiSi, at Ni vacancies", "Light impurities in NiSi, at Si vacancies", "Light impurities in NiSi, between the sites", "S in silicides, at vacancies", "S in silicides, between the sites"], "method": "Plane-wave PAW DFT in VASP 6.6.1, in a neutral periodic cell of the ideal crystal, of fixed size, with no spin–orbit coupling. The supercells have no spin, though PBEsol tested the guest's main structures for a moment. The learned potentials PET-MAD-S 1.6 and PET-OMat-S 1.0 proposed structures and shaped the optimiser's steps, and give none of the values. r²SCAN relaxed them with quicker settings: a coarse 2×2×2 k-mesh, a smearing of 0.2 eV, a cutoff of 400 eV, and softer PAW datasets, some with fewer semicore shells. Those also gave the guest's force constants, by central differences with the host held still. Its final energies are single points at 500 eV, with the recommended or harder datasets, on a 5×5×5 mesh in the coarse mesh's density (Harris's energy), extrapolated from a smearing of 0.1 eV to none. For those each structure was given any symmetry that it had within 0.1 Å, and stretched to those datasets' lattice, which was relaxed at 800 eV. r²SCAN+rVV10, PBEsol and RPBE gave single points at those structures on the coarse mesh, stretched to each one's own lattice (for r²SCAN+rVV10 only to first order, by the pressure), and take r²SCAN's correction for the mesh and its force constants. Each relaxed its own gases and elements.", "search": "Each potential relaxed the guest from starts all over the crystal and within 2.8 Å of each vacancy, and shook the lowest forms. Forms with a neighbour of another element in the vacancy, and the guest at that neighbour's site, were also sought. r²SCAN screened the unlike low ones by single points, and relaxed the likeliest. A lower form can be missed, and the guest meets no other defect or guest. Twenty random cases were searched again, harder and from another seed but with the same potentials. They gave no lower interstitial, and one trap that was 0.04 eV lower. ", "definitions": "A solution energy is that of putting one guest atom in the crystal, in the lowest form found, and is positive where that costs energy. It's static unless it has the zero-point energies, of the guest and the gas alone. At a vacancy the guest may take the empty site or lie beside it, and the removed atom joins its own pure element (face-centred cubic Ni; diamond-cubic Si), so those energies are lower in a crystal that is poor in that element, and the sites are not for one equilibrium. A binding energy is that gained when an interstitial guest meets a vacancy that is already there. A solubility is the guests per host atom in equilibrium with 1 bar of each named gas, for an ideal gas and guests that don't meet. Above about −2 it only says how far the guest's activity must fall for the solution to be dilute, and any compound that the guest forms with the host would cap it. Values at a temperature count the guest's own harmonic vibrations and its equivalent places, but not the host's vibrations, expansion, melting or changes of phase, which can be worth a decade or two. A relaxation volume is the defect's swelling of the crystal at a fixed shape: the rise in the cell's pressure times its volume, over the bulk modulus for an even scaling of the perfect crystal. A free crystal's can differ much where the crystal is anisotropic or its atoms shift under pressure, and a small one even in sign. The strain energy is roughly what the even swelling would release, and hasn't been taken off.", "known_errors": "We found no sound measurement for this sort of guest and host, so these values are unchecked. In tests, a still finer mesh moved solution and binding energies by up to 0.07 eV (6%) in eight cases, harder datasets at 600 eV by up to 0.04 eV (1%) in six, and a self-consistent density moved five solution energies by up to 0.03 eV (1%). Seventeen metals' vacancies were within 3% of a second program's. The fine mesh's own correction can be 0.6 eV (20 to 60%), so the other methods, which borrow it, aren't wholly independent. The cell's size wasn't tested. Relaxation volumes come from the coarse mesh, and were up to 12% off for five interstitials, and probably about 20% for copper's vacancy, though one doubtful test gave 50%.", "host": {"name": "NiSi", "structure": "MnP type", "space_group": "Pnma (62)", "r²SCAN lattice constants, Å": [5.109, 3.343, 5.572], "r²SCAN bulk modulus, under a uniform stretch with no relaxation, GPa": 191, "supercell": "96 sites, about 11 Å or more from their images", "formation energy, eV per atom": {"r²SCAN": -0.48, "r²SCAN+rVV10": -0.49, "PBEsol": -0.59, "RPBE": -0.47}, "r²SCAN mean Bader charges, e": {"Ni": -0.55, "Si": 0.55}}, "forms": {"as an interstitial": {"solution energy, eV": {"from S₂ gas": {"static": {"r²SCAN": 2.96, "r²SCAN+rVV10": 2.81, "PBEsol": 2.47, "RPBE": 2.91}, "with zero-point energies": {"r²SCAN": 2.99, "r²SCAN+rVV10": 2.84, "PBEsol": 2.51, "RPBE": 2.94}}, "from H₂S, leaving H₂": {"static": {"r²SCAN": 3.78, "r²SCAN+rVV10": 3.63, "PBEsol": 3.44, "RPBE": 3.68}, "with zero-point energies": {"r²SCAN": 3.7, "r²SCAN+rVV10": 3.55, "PBEsol": 3.36, "RPBE": 3.6}}}, "agreement": "r²SCAN, r²SCAN+rVV10, PBEsol and RPBE put the static solution energy from S₂ gas from 2.47 to 2.96 eV, a spread of 17% of r²SCAN's value.", "log₁₀ of the solubility in this form": {"under S₂": {"100 °C": {"r²SCAN": -45.5, "r²SCAN+rVV10": -43.5, "PBEsol": -39.0, "RPBE": -44.8}, "400 °C": {"r²SCAN": -27.5, "r²SCAN+rVV10": -26.4, "PBEsol": -23.9, "RPBE": -27.1}, "800 °C": {"r²SCAN": -19.1, "r²SCAN+rVV10": -18.4, "PBEsol": -16.8, "RPBE": -18.9}}, "under H₂S and H₂": {"100 °C": {"r²SCAN": -53.4, "r²SCAN+rVV10": -51.4, "PBEsol": -48.9, "RPBE": -52.2}, "400 °C": {"r²SCAN": -30.9, "r²SCAN+rVV10": -29.7, "PBEsol": -28.4, "RPBE": -30.2}, "800 °C": {"r²SCAN": -20.3, "r²SCAN+rVV10": -19.6, "PBEsol": -18.7, "RPBE": -19.8}}}, "r²SCAN's lowest form": {"form": "The guest is on a site of Ni, 0.63 Å from its centre. An atom of Ni (2.2 Å from the guest) lies off the sites, or shares one.", "guest's nearest atoms' distances, Å": {"Ni": [2.21, 2.26], "Si": [2.21, 2.21, 2.38, 2.54]}, "guest's Bader charge, e": -1.33, "guest's Bader volume, Å³": 16.7, "quanta of the guest's vibrations, meV": [25, 42, 44], "relaxation volume, Å³": 19.2, "strain energy of the fixed cell, eV": 0.19, "atoms around the guest (x y z from it, Å)": "Ni 1.33 0.00 1.76; Si -0.69 1.92 -0.85; Si -0.69 -1.92 -0.85; Ni -2.26 0.00 -0.09; Si 1.33 0.00 -1.97; Si -1.26 0.00 2.21; Ni 2.89 0.00 -0.18; Si 1.91 2.00 1.20; Si 1.91 -2.00 1.20; Ni 0.16 1.85 2.79; Ni 0.16 -1.85 2.79; Ni 0.21 1.74 -2.96; Ni 0.21 -1.74 -2.96; Ni 0.26 -3.41 0.56; Ni 0.26 3.41 0.56"}}, "at the Ni vacancy": {"lone vacancy's formation energy, eV": {"r²SCAN": 2.09, "r²SCAN+rVV10": 2.12, "PBEsol": 2.08, "RPBE": 1.93}, "solution energy, with the making of the vacancy, eV": {"from S₂ gas": {"static": {"r²SCAN": 2.97, "r²SCAN+rVV10": 2.82, "PBEsol": 2.55, "RPBE": 2.91}, "with zero-point energies": {"r²SCAN": 3.0, "r²SCAN+rVV10": 2.85, "PBEsol": 2.58, "RPBE": 2.94}}, "from H₂S, leaving H₂": {"static": {"r²SCAN": 3.79, "r²SCAN+rVV10": 3.64, "PBEsol": 3.52, "RPBE": 3.68}, "with zero-point energies": {"r²SCAN": 3.71, "r²SCAN+rVV10": 3.56, "PBEsol": 3.43, "RPBE": 3.6}}}, "binding energy, eV": {"static": {"r²SCAN": 2.08, "r²SCAN+rVV10": 2.11, "PBEsol": 2.01, "RPBE": 1.93}, "with zero-point energies": {"r²SCAN": 2.08, "r²SCAN+rVV10": 2.11, "PBEsol": 2.01, "RPBE": 1.93}}, "agreement": "r²SCAN, r²SCAN+rVV10, PBEsol and RPBE put the static binding energy from 1.93 to 2.11 eV, a spread of 9% of r²SCAN's value.", "log₁₀ of the vacancies per host atom that would trap half of the guests": {"100 °C": {"r²SCAN": -28.4, "r²SCAN+rVV10": -28.8, "PBEsol": -27.5, "RPBE": -26.4}, "400 °C": {"r²SCAN": -15.9, "r²SCAN+rVV10": -16.1, "PBEsol": -15.4, "RPBE": -14.8}, "800 °C": {"r²SCAN": -10.1, "r²SCAN+rVV10": -10.2, "PBEsol": -9.8, "RPBE": -9.4}}, "in r²SCAN": {"form": "The guest is on a site of Ni, 0.6 Å from its centre.", "guest's nearest atoms' distances, Å": {"Si": [2.2, 2.2, 2.38, 2.52], "Ni": [2.22]}, "guest's Bader charge, e": -1.4, "guest's Bader volume, Å³": 17.6, "quanta of the guest's vibrations, meV": [27, 38, 42], "relaxation volume, Å³": 10.7, "strain energy of the fixed cell, eV": 0.06, "atoms around the guest (x y z from it, Å)": "Si 0.57 -1.87 -1.00; Si 0.57 1.87 -1.00; Ni 2.21 0.00 -0.26; Si 1.11 0.00 2.10; Si -1.45 0.00 -2.06; Si -2.05 -1.74 1.05; Si -2.05 1.74 1.05; Ni -2.96 0.00 -0.26; Ni -0.35 -1.79 2.61; Ni -0.35 1.79 2.61; Ni -0.43 -3.33 0.42; Ni -0.43 3.33 0.42"}}, "at the Si vacancy": {"lone vacancy's formation energy, eV": {"r²SCAN": 1.69, "r²SCAN+rVV10": 1.82, "PBEsol": 2.12, "RPBE": 1.55}, "solution energy, with the making of the vacancy, eV": {"from S₂ gas": {"static": {"r²SCAN": 0.49, "r²SCAN+rVV10": 0.33, "PBEsol": 0.31, "RPBE": 0.79}, "with zero-point energies": {"r²SCAN": 0.52, "r²SCAN+rVV10": 0.36, "PBEsol": 0.34, "RPBE": 0.82}}, "from H₂S, leaving H₂": {"static": {"r²SCAN": 1.31, "r²SCAN+rVV10": 1.15, "PBEsol": 1.28, "RPBE": 1.56}, "with zero-point energies": {"r²SCAN": 1.22, "r²SCAN+rVV10": 1.06, "PBEsol": 1.19, "RPBE": 1.48}}}, "binding energy, eV": {"static": {"r²SCAN": 4.16, "r²SCAN+rVV10": 4.3, "PBEsol": 4.28, "RPBE": 3.67}, "with zero-point energies": {"r²SCAN": 4.16, "r²SCAN+rVV10": 4.3, "PBEsol": 4.29, "RPBE": 3.67}}, "agreement": "r²SCAN, r²SCAN+rVV10, PBEsol and RPBE put the static binding energy from 3.67 to 4.30 eV, a spread of 15% of r²SCAN's value.", "log₁₀ of the vacancies per host atom that would trap half of the guests": {"100 °C": {"r²SCAN": -56.5, "r²SCAN+rVV10": -58.5, "PBEsol": -58.2, "RPBE": -49.9}, "400 °C": {"r²SCAN": -31.5, "r²SCAN+rVV10": -32.6, "PBEsol": -32.4, "RPBE": -27.8}, "800 °C": {"r²SCAN": -19.9, "r²SCAN+rVV10": -20.6, "PBEsol": -20.5, "RPBE": -17.6}}, "in r²SCAN": {"form": "The guest is on a site of Si, 0.08 Å from its centre.", "guest's nearest atoms' distances, Å": {"Ni": [2.19, 2.32, 2.32, 2.33, 2.36, 2.36], "Si": [2.76, 2.76]}, "guest's Bader charge, e": -0.62, "guest's Bader volume, Å³": 14.7, "quanta of the guest's vibrations, meV": [29, 34, 40], "relaxation volume, Å³": 2.1, "strain energy of the fixed cell, eV": 0.0, "atoms around the guest (x y z from it, Å)": "Ni -1.60 0.00 1.50; Ni 1.02 -1.63 -1.30; Ni 1.02 1.63 -1.30; Ni 0.95 0.00 2.12; Ni -1.53 -1.67 -0.65; Ni -1.53 1.67 -0.65; Si 1.96 -1.71 0.92; Si 1.96 1.71 0.92; Si -2.50 0.00 -1.93; Si 2.65 0.00 -1.94; Si -0.67 -1.69 2.77; Si -0.67 1.69 2.77; Si 0.08 -3.35 -0.06; Si 0.08 3.35 -0.06; Si -0.65 -1.67 -2.85; Si -0.65 1.67 -2.85"}}}, "run_times": ["a perfect crystal, relaxed in r²SCAN in VASP, 4 runs (1 to 8 atoms): 64 to 976 s each on 32 vCPUs (AMD EPYC, Intel Xeon).", "a perfect crystal, relaxed in PBEsol in VASP, 3 runs (1 to 8 atoms): 35 to 882 s each on 32 vCPUs (AMD EPYC, Intel Xeon).", "a perfect crystal, relaxed in RPBE in VASP, 3 runs (1 to 8 atoms): 33 to 1,000 s each on 32 vCPUs (AMD EPYC, Intel Xeon).", "a perfect crystal, relaxed in r²SCAN+rVV10 in VASP, 3 runs (1 to 8 atoms): 77 to 1,468 s each on 32 vCPUs (AMD EPYC, Intel Xeon).", "a reference gas, relaxed in r²SCAN in VASP, with its vibrations, 3 runs (2 to 3 atoms): 197 to 384 s each on 16 vCPUs (AMD EPYC).", "a reference gas, relaxed in PBEsol in VASP, with its vibrations, 3 runs (2 to 3 atoms): 159 to 232 s each on 16 vCPUs (AMD EPYC).", "a reference gas, relaxed in RPBE in VASP, with its vibrations, 3 runs (2 to 3 atoms): 90 to 222 s each on 16 vCPUs (AMD EPYC, Intel Xeon).", "a reference gas, relaxed in r²SCAN+rVV10 in VASP, with its vibrations, 3 runs (2 to 3 atoms): 550 to 1,131 s each on 16 vCPUs (AMD EPYC, Intel Xeon).", "single points in r²SCAN and r²SCAN+rVV10 in VASP, with Bader charges by critic2, and r²SCAN's levels on the fine mesh, 12 runs (95 to 97 atoms): 2,330 to 5,726 s each on 32 vCPUs (AMD EPYC, Intel Xeon).", "a PBEsol single point in VASP, on the coarse mesh, 12 runs (95 to 97 atoms): 383 to 554 s each on 16 vCPUs (AMD EPYC, Intel Xeon).", "a RPBE single point in VASP, on the coarse mesh, 12 runs (95 to 97 atoms): 397 to 815 s each on 16 vCPUs (AMD EPYC, Intel Xeon).", "a search for forms and paths with the learned potential PET-MAD-S 1.6, which only proposes structures (97 atoms): 1,267 s on 8 vCPUs (AMD EPYC).", "a search for forms and paths with the learned potential PET-OMat-S 1.0, which only proposes structures (97 atoms): 706 s on 8 vCPUs (AMD EPYC).", "the choice of the next runs, with any further paths from the learned potential PET-MAD-S 1.6, 16 runs: 2 to 335 s each on 4 vCPUs (AMD EPYC, Intel Xeon).", "a r²SCAN single point in VASP, to screen a proposed structure, 89 runs (95 to 97 atoms): 379 to 1,461 s each on 16 vCPUs (AMD EPYC, Intel Xeon).", "a r²SCAN relaxation in VASP, with the guest's force constants, 4 runs (96 to 97 atoms): 1,173 to 1,731 s each on 32 vCPUs (AMD EPYC).", "a r²SCAN search for a saddle in VASP, with the guest's force constants and a descent to its ends, 12 runs (97 atoms): 1,663 to 10,497 s each on 32 vCPUs (AMD EPYC, Intel Xeon).", "PBEsol single points in VASP, with and without spin, 4 runs (96 to 97 atoms): 1,249 to 2,052 s each on 16 vCPUs (AMD EPYC, Intel Xeon).", "a search for single sites' forms with the learned potential PET-MAD-S 1.6, which only proposes structures, 2 runs (95 atoms): 472 to 602 s each on 4 vCPUs (AMD EPYC).", "a search for single sites' forms with the learned potential PET-OMat-S 1.0, which only proposes structures, 2 runs (95 atoms): 325 to 388 s each on 4 vCPUs (AMD EPYC).", "a r²SCAN relaxation in VASP, 2 runs (95 atoms): 648 to 865 s each on 32 vCPUs (AMD EPYC).", "a search for the guest's forms at a vacancy with the learned potential PET-MAD-S 1.6, which only proposes structures, 4 runs (96 atoms): 122 to 325 s each on 8 vCPUs (AMD EPYC, Intel Xeon).", "a search for the guest's forms at a vacancy with the learned potential PET-OMat-S 1.0, which only proposes structures, 2 runs (96 atoms): 87 to 162 s each on 8 vCPUs (AMD EPYC, Intel Xeon)."]}